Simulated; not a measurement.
{"property": "local vibrational modes of a defect", "host": "diamond", "formula": "C", "defect": "S on a site of C paired with S on a site of C", "symbol": "S_C–S_C", "charge": "-2", "space_group_of_the_host": "Fd-3m", "series": ["Local modes of S on a site of C paired with another defect, in diamond", "Local modes of S_C–S_C in diamond, by charge", "Local modes of S_C–S_C(-2) across hosts"], "method": "Every value is calculated by DFT, and not measured, in the plane-wave PAW program VASP 6.6.1, and is in the meta-GGA r²SCAN unless it's under another method's name. The cell has 216 sites, on the lattice of r²SCAN in our DFT code, with one mean-value k-point, a cutoff of 500 eV and the PAW files C_GW_new and S_GW. Its charge has a uniform background, and its forces no correction for that. Each run began with a rough one in PBEsol, from neutral atoms, whose mismatch in charge can set off a BRMIX warning there. The form and spin that it starts from were the lowest at this charge in HSE06, in a search of many sites, shapes and spins in our DFT code, on an earlier build, in which this charge is stable for some Fermi levels. That leaves out states whose carrier spreads into the host's bands. Such a search misses a lower form in about 4% of cases. r²SCAN relaxed that start, and moved the light atom (S#1) by ±0.02 Å along three axes. The other force constants began as the perfect supercell's in r²SCAN, with guessed springs for new bonds. Those that a local mode needs were then calculated, by further moves along it, until at least 95% of it lay along calculated moves. That analysis is by our own code. To compare methods, r²SCAN, the screened hybrid HSE06 and the GGAs PBEsol and RPBE were each set to relax the defect in a cell of 96 sites with one k-point, and to move one light atom there along its stiffest axis. All keep that one lattice. Each method's own would change its values. There is no dispersion term, spin–orbit coupling, temperature or zero-point expansion of the lattice.", "lab_check": "For modes of heavier atoms, r²SCAN passed a check against 45 measured lines in semiconductors, with none in an oxide. It found no mode for one. Its harmonic values of the rest were 2.0% off on average and 9% at worst, and its changes between defects in one host were 8% off, with the right sign in 269 of the 270 that were over 3%. HSE06 was about 2% off, and PBEsol and RPBE 3 to 4% too low. Over both H and heavier atoms, 45 isotope shifts were 4.6% off. Most of the measured lines were read in abstracts, reviews and tables, and no mode in a gap of the host's bands was among them.", "known_error": "Most defects' modes in such crystals differ by under 3% between this cell and a smaller one. But among those for which the smaller was given up, as here, they differed by up to 15%, and no cell larger than this one was tried. Harder PAW files at 950 eV changed 115 defects' modes by 0.5% on average and 7% at most. Moving every atom changed three defects' by at most 0.2%. A mode near a band's edge can count as local in one cell and not in another, and one can be missed if it's weakly localised, above all in a gap, or if it lies mostly on a displaced neighbour. Under 1,000 cm⁻¹ HSE06's values, which come from its forces, are now and then rough. ", "definitions": "A local mode here lies outside the perfect crystal's phonon bands (over 1% above their top, or in a gap and 2.5% clear of them), and has at least 30% of its kinetic energy on the light atoms and their neighbours. The defect's other atoms may have modes of their own, which are given apart, and only where they were calculated and lie over 2% above the bands. The point group is that of the atoms within about 3 Å of the defect, to 0.05 Å. Modes that it makes degenerate are given as one, at their mean, since the cell's shape and its k-points can split them, and can lower the point group too. Wavenumbers are harmonic unless they're called anharmonic, and are for each element's commonest isotope. Whether a mode shows in infrared absorption or Raman scattering isn't calculated. A light atom's force constants and own wavenumbers are with every other atom held, along its three principal axes, and aren't lines of a spectrum. Its quartiles are those of the wavenumbers among which its kinetic energy along that axis is shared once all atoms move. Inside the host's bands these are rough, since they rest mostly on the perfect crystal's force constants, and are no sharp lines. A small v is a vacancy.", "notes": ["It probably has at least one mode outside the host's bands that wasn't calculated, and so isn't listed.", "In the search this charge was not stable in r²SCAN, so it may not occur in equilibrium.", "A smaller cell, of 96 sites, was tried first and given up. A light atom's bond came out 1.0% off the search's."], "structure_in_r²SCAN": {"shape": "One S lies on a 4-fold site of C, with 5 C at 1.79 to 1.94 Å and 1 S at 2.34 Å. One S lies between the sites, with 7 C at 1.67 to 2.12 Å and 1 S at 2.34 Å. A 4-fold site of C is empty, 1.28 Å from the S and 1.15 Å from the S. Those two atoms are 2.34 Å apart. Of the host's other atoms, these have drawn apart: C–C from 1.54 to 2.38 Å, C–C from 1.54 to 2.38 Å and C–C from 1.54 to 2.17 Å.", "point_group": "Cs", "atoms_Å": {"S#1": "0.000 0.000 0.000", "C#2": "1.571 -0.491 -0.283", "C#3": "-0.289 -0.492 1.573", "C#4": "0.106 0.886 -1.559", "C#5": "-1.561 0.883 0.109", "C#6": "0.922 1.314 0.926", "C#7": "-0.743 1.825 -0.740", "C#8": "-0.623 -1.926 -0.618", "S#9": "1.071 -1.782 1.075"}, "largest_force_left_eV/Å": 0.005}, "electrons_in_r²SCAN": {"net_spin_μB": 0, "least_gap_within_one_spin_at_the_k_point_eV": 1.69, "energies_of_other_net_spins_above_it_unrelaxed_with_96_sites_and_one_k_point_eV": {"2 μB": 1.65}}, "top_of_the_host's_phonon_bands_in_r²SCAN": "1349 cm⁻¹, from the force constants of a perfect cell of 216 sites.", "local_modes": "In r²SCAN none was found about S#1, whose motion is shared among the host's own modes, or only weakly localised.", "light_atoms_in_r²SCAN": [{"atom": "S#1", "neighbours_Å": {"C#2": 1.67, "C#3": 1.673, "C#4": 1.796, "C#5": 1.797, "C#6": 1.853, "C#7": 2.105, "C#8": 2.116, "S#9": 2.341}, "principal_axes": [{"axis": "-0.66 0.41 -0.64", "force_constant_eV/Å²": 70.4, "own_wavenumber_cm⁻¹": 774, "quartiles_cm⁻¹": [450, 690, 940]}, {"axis": "0.69 -0.01 -0.72", "force_constant_eV/Å²": 44.9, "own_wavenumber_cm⁻¹": 618, "quartiles_cm⁻¹": [350, 440, 770]}, {"axis": "0.30 0.91 0.27", "force_constant_eV/Å²": 41.5, "own_wavenumber_cm⁻¹": 594, "quartiles_cm⁻¹": [410, 610, 670]}]}], "own_wavenumber_of_S#1_along_its_stiffest_axis": {"by_method_with_96_sites_and_one_k_point_cm⁻¹": {"r²SCAN": 784, "HSE06": 795, "PBEsol": 770, "RPBE": 775}, "methods'_range_as_%_of_their_mean": 3.2}, "bonds_by_method_with_96_sites_and_one_k_point_Å": {"mean from S#1 to C#2 and C#3": {"r²SCAN": 1.667, "HSE06": 1.668, "PBEsol": 1.672, "RPBE": 1.671}}, "host_crystal": {"primitive_cell_Å": ["0.0000 1.7799 -1.7799", "-1.7799 -1.7799 0.0000", "0.0000 1.7799 1.7799"], "supercell_matrices": {"216 sites": [[-3, 0, 3], [-3, 0, -3], [-3, -6, -3]], "96 sites": [[2, 4, 4], [0, 4, 1], [-2, 0, 3]]}}, "run_times": ["r²SCAN relaxation, force constants and local modes, in VASP, in the small cell (96 atoms): 707 s on 16 vCPUs (AMD EPYC).", "r²SCAN relaxation, force constants and local modes, in VASP, in the main cell (216 atoms): 1,894 s on 16 vCPUs (Intel Xeon).", "r²SCAN relaxation and displacements, in VASP, in the small cell (96 atoms): 531 s on 16 vCPUs (AMD EPYC).", "HSE06 relaxation and displacements, in VASP, in the small cell (96 atoms): 1,287 s on 16 vCPUs (AMD EPYC).", "PBEsol relaxation and displacements, in VASP, in the small cell (96 atoms): 304 s on 16 vCPUs (AMD EPYC).", "RPBE relaxation and displacements, in VASP, in the small cell (96 atoms): 247 s on 16 vCPUs (AMD EPYC).", "r²SCAN single point at another spin, in VASP, in the small cell (96 atoms): 109 s on 16 vCPUs (Intel Xeon)."]}